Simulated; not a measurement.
{"material": "P-6m2 WN(0001) on R-3m Al₄C₃(0001)", "family": "metals on semiconductors and insulators", "design": {"substrate": "Al4C3", "film": "WN", "fit": 1}, "method": "One abrupt interface between two stoichiometric slabs in vacuum, at 0 K, with the film strained to the substrate. Indices are on the axes of each space group's standard setting. Each crystal was relaxed beforehand in r²SCAN+rVV10 in VASP. The learned potential PET-MAD ranked its faces and endings, and with D3 chose the arrangement, and but for magnetic metals and some other magnets set the film's thinning and inner displacements and each slab's far face, which DFT holds as they are. r²SCAN+rVV10 in our DFT code (PAW, 480 eV, dipole correction) relaxed up to 6 Å on each side of the interface, and the same atoms of each slab alone, for up to three pairs of endings. The values are those of the pair with the highest work of separation less the cost of its two cuts, which is the potential's less what the bare slabs gain in DFT. Band edges are those of the unstrained bulk crystals in HSE06, plus any spin–orbit shift from r²SCAN in VASP, lined up by the atoms' potentials in each slab's middle, and followed to the interface along any field there.", "check_against_measurements": {"summary": "The barriers were compared with published measurements on 249 pairs, whatever face was measured and with a pair's two barriers related by its measured gap, and were 0.45 eV off for electrons and 0.53 for holes (root mean square), with the largest misses on wide gaps. Their differences between two substrates under one metal beat predicting none, though for electrons only narrowly without the gaps of over 5 eV, but those between two metals on one substrate didn't: they were 0.44 eV off against 0.38, though 70% of those measured at 0.2 eV or more had the right sign. The works were compared with those of 62 pairs, mostly from liquid drops on ceramics or glass and then raised by 28% (the median by which the solid metals' calculated surface energies exceed their liquids' measured surface tensions), and were 0.76 J/m² too high on average, most of all on nitrides, SiC and diamond, and their differences were worse than predicting none (1.04 against 0.54 J/m²). The dipole is unchecked. Where two metals' barriers were calculated to differ by 0.65 eV or more, the measured difference was typically a third of that, so a ranking of metals is the calculation's, and may not hold in real contacts. The 25 electron barriers that were calculated at 0.6 eV or less, with 1.5 eV or more for holes, were 0.5 eV too low on average. About a fifth of the library was added after this comparison: most of its magnets, ordered alloys and semimetals, every crystal of over 24 atoms, and those with Pr, Nd or a noble gas. Eleven electron barriers with those metals, seven of them Cr's, were then 0.77 eV off, or 0.43 without Cr on BN, which was 2.2 eV too low. Three more were stopped unfinished.", "properties": {"electron barrier": {"bar": "missed, with an error in a change of substrate of 0.63 eV, against a bar of 0.40 and 1.31 for predicting no change", "least_change_taken_as_resolved": "0.65 eV"}, "hole barrier": {"bar": "missed, with an error in a change of substrate of 0.80 eV, against a bar of 0.40 and 1.71 for predicting no change", "least_change_taken_as_resolved": "0.8 eV"}}, "failed": {"a barrier's change between two metals on one substrate": "an error of 0.44 eV, against a bar of 0.40 and 0.38 for predicting no change", "work of separation": "an error in a change of 1.04 J/m², against a bar of 0.45 and 0.54 for predicting no change"}}, "known_limit": "Against measurements of liquid metals on crystals with a gap, this method's works of separation did worse than predicting no change. They are those of ideal, clean faces, and can be many times the measured ones, above all on diamond, SiC and nitrides. Our DFT code often warns that a k-mesh, which is shifted off Γ, lacks the crystal's symmetry. For 107 bulk crystals with that warning, the HSE06 gaps were within 0.1 eV of VASP's. Its effect on the slabs is untested.", "warnings": ["Nothing tests how far the two crystals would react in time, or whether this interface could be grown. Other faces, endings or oxygen contents can give very different values."], "substrate": {"formula": "Al4C3", "space_group": "R-3m", "lattice_lengths_A": [3.33, 3.33, 24.898], "face": "(0001)", "cells_in_the_ending": 1, "outer_planes_before_relaxing": "Al, C at 0.3 Å, Al at 2.2 Å", "on_the_relaxed_bare_face": "each element's outermost atom lies at a depth of 0.0 Å for Al and 0.2 Å for C", "hse06_gap_eV": 2.14, "r2scan_rvv10_gap_without_spin_orbit_coupling_eV": 1.67, "spin_orbit_coupling_included": false, "bare_ionisation_energy_eV": 4.65, "bare_electron_affinity_eV": 2.51}, "film": {"formula": "WN", "space_group": "P-6m2", "lattice_lengths_A": [2.845, 2.845, 2.888], "face": "(0001)", "cells_in_the_ending": 1, "outer_planes_before_relaxing": "W, N at 1.4 Å, W at 2.9 Å", "on_the_relaxed_bare_face": "each element's outermost atom lies at a depth of 0.0 Å for W and 1.4 Å for N", "note": "The lattice lengths are the unstrained crystal's, and the bare levels the strained film's.", "bare_work_function_eV": 5.21}, "fit": "4 cells of WN(0001) on 3 of Al₄C₃(0001), with [11-20] along [10-10], in 28.8 Å² and 95 atoms; the film is strained by +1.4% and +1.4% in the plane and −0.9% along its normal", "values": {"electron_barrier_eV": 0.5, "hole_barrier_eV": 1.64, "work_of_separation_J_per_m2": 2.36, "shortest_distance_across_A": 2.28, "interface_dipole_eV": 2.2}, "standard_errors": {}, "definitions": {"electron_barrier_eV": "The substrate's conduction edge less the Fermi level.", "hole_barrier_eV": "The Fermi level less the substrate's valence edge.", "work_of_separation_J_per_m2": "The energy to part the interface into two relaxed slabs, with the film still strained.", "shortest_distance_across_A": "The shortest distance between an atom of the substrate and one of the film.", "interface_dipole_eV": "How far joining raises the film's levels against the substrate's, from where a common vacuum level puts them."}, "search": ["the learned potential PET-MAD, with D3's dispersion, relaxed 32 placings of 2 pairs of endings, and has a work of separation of 2.06 J/m² for this one", "Al₄C₃ ends, before relaxing and in one cell of its face, in Al, C at 0.3 Å, Al at 2.2 Å", "WN ends, before relaxing and in one cell of its face, in W, N at 1.4 Å, W at 2.9 Å"], "other_endings": ["in the same DFT with WN ending in N, W at 1.4 Å, N at 2.9 Å, which ranks 0.58 J/m² behind: electron barrier 1.74 eV, hole barrier 0.41 eV, dipole +2.79 eV and work of separation 1.78 J/m², with a bare work function of 7.03 eV for WN and N–Al nearest across (its joined cell's furthest atom, of N, moved 0.36 Å; less sure, for charge in r²SCAN's own bands)"], "bonding": "shortest distance across 2.28 Å (W–C, the film's atom first); contacts within 1.17 times their covalent radii and 0.7 Å of both atoms' shortest: W–C 10.4 per nm² at 2.28–2.74 Å, W–Al 31.2 per nm² at 2.53–3.20 Å", "structure": {"cell_A": [[0.0, 5.768, 0.0], [-4.996, -2.884, 0.0], [0.0, 0.0, 48.0]], "symbols": "Al C Al C Al C Al Al C Al C Al C Al Al C Al C Al C Al Al C Al C Al C Al Al C Al C Al C Al Al C Al C Al C Al Al C Al C Al C Al Al C Al C Al C Al Al C Al C Al C Al N W N W N W N W N W N W N W N W N W N W N W N W N W N W N W N W", "substrate_atoms": 63, "positions_from_the_learned_potential_A": [[-3.33, 1.92, 6.58], [-3.33, -0.01, 6.81], [-3.33, -0.0, 8.76], [-3.33, 1.92, 9.76], [-1.66, 0.96, 10.74], [-1.67, 0.96, 12.65], [-3.33, 1.92, 12.99], [-1.67, 0.96, 14.81], [-3.33, 1.92, 15.15], [-3.33, 1.92, 17.06], [-1.67, 0.96, 18.05], [-1.67, 2.88, 19.04], [-1.67, 2.88, 20.95], [-1.67, 0.96, 21.29], [-0.0, 0.0, 23.11], [-1.67, 0.96, 23.45], [-1.67, 0.92, 25.35], [-3.31, -0.0, 26.36], [-3.36, 1.93, 27.28], [-3.42, 1.95, 29.17], [-0.03, 0.07, 29.48], [-0.0, 1.92, 6.58], [-0.0, 5.76, 6.81], [-4.99, 2.88, 8.76], [-0.0, 1.92, 9.76], [-3.33, 3.84, 10.74], [-3.33, -1.92, 12.65], [-0.0, 1.92, 12.99], [-3.33, -1.92, 14.81], [-5.0, -0.96, 15.15], [-5.0, -0.96, 17.06], [-3.33, -1.92, 18.05], [-3.33, -0.0, 19.04], [-3.33, -0.0, 20.95], [-3.33, -1.92, 21.29], [-1.67, 2.88, 23.11], [-3.33, -1.92, 23.45], [-3.3, -1.9, 25.34], [-0.02, -0.0, 26.36], [-4.96, -0.95, 27.27], [-4.93, -0.94, 29.15], [-1.66, 2.73, 29.49], [-1.67, 4.8, 6.58], [-1.67, 2.88, 6.81], [-1.66, 2.88, 8.76], [-1.67, 4.8, 9.76], [-4.99, 0.96, 10.74], [-0.0, 3.85, 12.65], [-1.67, -0.96, 12.99], [-0.0, 3.85, 14.81], [-1.67, -0.96, 15.15], [-1.67, -0.96, 17.06], [-0.0, 3.85, 18.05], [-0.0, -0.0, 19.04], [-0.0, -0.0, 20.95], [-0.0, 3.85, 21.29], [-3.33, 0.0, 23.11], [-5.0, 0.96, 23.45], [-0.04, 3.87, 25.34], [-1.67, 2.9, 26.39], [-1.67, 4.79, 27.41], [-1.68, 4.79, 29.46], [-3.33, 0.06, 29.52], [-3.5, 0.67, 41.42], [-4.33, -0.77, 40.31], [-3.51, 0.67, 38.77], [-4.34, -0.77, 37.42], [-3.5, 0.68, 36.0], [-4.28, -0.76, 34.54], [-3.45, 0.67, 33.18], [-4.51, -1.05, 31.59], [-3.5, 3.56, 41.42], [-4.33, 2.12, 40.31], [-3.51, 3.55, 38.77], [-4.34, 2.11, 37.42], [-3.51, 3.55, 35.99], [-4.3, 2.1, 34.52], [-3.5, 3.51, 33.13], [-3.69, 2.0, 31.47], [-1.0, 2.12, 41.42], [-1.83, 0.67, 40.31], [-1.01, 2.11, 38.77], [-1.84, 0.67, 37.42], [-1.0, 2.12, 36.01], [-1.84, 0.7, 34.6], [-0.94, 2.1, 33.23], [-1.63, 0.4, 31.75], [-1.0, 5.0, 41.42], [-1.83, 3.56, 40.31], [-1.01, 5.0, 38.77], [-1.84, 3.56, 37.42], [-1.0, 5.0, 36.04], [-1.85, 3.55, 34.61], [-1.03, 5.0, 33.39], [-1.69, 3.57, 31.85]], "relaxed_positions_A": [[-3.33, 1.92, 6.58], [-3.33, -0.01, 6.81], [-3.33, -0.0, 8.76], [-3.33, 1.92, 9.76], [-1.66, 0.96, 10.74], [-1.67, 0.96, 12.65], [-3.33, 1.92, 12.99], [-1.67, 0.96, 14.81], [-3.33, 1.92, 15.15], [-3.33, 1.92, 17.06], [-1.67, 0.96, 18.05], [-1.67, 2.88, 19.04], [-1.67, 2.88, 20.95], [-1.67, 0.96, 21.29], [0.0, 0.0, 23.11], [-1.67, 0.96, 23.45], [-1.66, 0.95, 25.37], [-3.32, -0.0, 26.35], [-3.38, 1.94, 27.34], [-3.43, 1.96, 29.24], [-0.09, 0.07, 29.55], [-0.0, 1.92, 6.58], [-0.0, 5.76, 6.81], [-4.99, 2.88, 8.76], [0.0, 1.92, 9.76], [-3.33, 3.84, 10.74], [-3.33, -1.92, 12.65], [0.0, 1.92, 12.99], [-3.33, -1.92, 14.81], [-5.0, -0.96, 15.15], [-5.0, -0.96, 17.06], [-3.33, -1.92, 18.05], [-3.33, 0.0, 19.04], [-3.33, 0.0, 20.95], [-3.33, -1.92, 21.29], [-1.67, 2.88, 23.11], [-3.33, -1.92, 23.45], [-3.33, -1.92, 25.36], [-0.01, -0.0, 26.34], [-4.96, -0.95, 27.34], [-4.94, -0.92, 29.24], [-1.68, 2.79, 29.55], [-1.67, 4.8, 6.58], [-1.67, 2.88, 6.81], [-1.66, 2.88, 8.76], [-1.67, 4.8, 9.76], [-4.99, 0.96, 10.74], [0.0, 3.85, 12.65], [-1.67, -0.96, 12.99], [0.0, 3.85, 14.81], [-1.67, -0.96, 15.15], [-1.67, -0.96, 17.06], [0.0, 3.85, 18.05], [0.0, 0.0, 19.04], [0.0, 0.0, 20.95], [0.0, 3.85, 21.29], [-3.33, 0.0, 23.11], [-5.0, 0.96, 23.45], [-0.01, 3.85, 25.36], [-1.67, 2.88, 26.36], [-1.67, 4.77, 27.37], [-1.68, 4.76, 29.31], [-3.28, 0.06, 29.54], [-3.37, 0.79, 41.5], [-4.21, -0.66, 40.39], [-3.38, 0.78, 38.85], [-4.22, -0.66, 37.5], [-3.39, 0.8, 36.09], [-4.19, -0.65, 34.63], [-3.42, 0.81, 33.33], [-4.44, -0.91, 31.63], [-3.37, 3.67, 41.5], [-4.21, 2.23, 40.39], [-3.38, 3.67, 38.85], [-4.22, 2.22, 37.5], [-3.4, 3.67, 36.07], [-4.22, 2.25, 34.63], [-3.44, 3.64, 33.18], [-3.7, 2.03, 31.51], [-0.88, 2.23, 41.5], [-1.71, 0.79, 40.39], [-0.88, 2.22, 38.85], [-1.72, 0.78, 37.5], [-0.89, 2.22, 36.06], [-1.75, 0.81, 34.67], [-0.85, 2.26, 33.24], [-1.61, 0.68, 31.96], [-0.88, 5.11, 41.5], [-1.71, 3.67, 40.39], [-0.88, 5.11, 38.85], [-1.72, 3.67, 37.5], [-0.91, 5.11, 36.12], [-1.76, 3.66, 34.68], [-0.92, 5.09, 33.44], [-1.64, 3.79, 31.87]], "largest_force_eV_per_A": 0.079}, "run_times": ["structure search with the learned potential PET-MAD and D3 (95 atoms): 172 s on 16 vCPUs (AMD EPYC).", "r²SCAN+rVV10 potentials and edges of a bulk crystal in our DFT code (7 atoms): 5 s on 16 vCPUs (AMD EPYC).", "HSE06 band edges of a bulk crystal in our DFT code (7 atoms): 17 s on 16 vCPUs (AMD EPYC).", "r²SCAN+rVV10 relaxation of a slab in our DFT code, 5 runs (32 to 95 atoms): 43 to 399 s each on 16 vCPUs (AMD EPYC, Intel Xeon).", "r²SCAN+rVV10 single point of a slab in our DFT code, 5 runs (32 to 95 atoms): 30 to 224 s each on 16 vCPUs (AMD EPYC, Intel Xeon)."]}